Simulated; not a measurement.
{"material": "Fm-3m Pt(111) on Pnma GdAlO₃(110)", "family": "metals on semiconductors and insulators", "design": {"substrate": "GdAlO3", "film": "Pt", "fit": 1}, "method": "One abrupt interface between two stoichiometric slabs in vacuum, at 0 K, with the film strained to the substrate. Each crystal was relaxed beforehand in r²SCAN+rVV10 in VASP. The learned potential PET-MAD ranked its faces and endings, and with D3 chose the arrangement, and but for a ferromagnet set the film's thinning and inner displacements and each slab's far face, which DFT holds as they are. r²SCAN+rVV10 in our DFT code (PAW, 480 eV, dipole correction) relaxed up to 6 Å on each side of the interface, and the same atoms of each slab alone, for up to three pairs of endings. The values are those of the pair with the highest work of separation less what its two cuts cost in the potential. Band edges are those of the unstrained bulk crystals in HSE06, plus any spin–orbit shift from r²SCAN in VASP, lined up by the atoms' potentials in each slab's middle, and followed to the interface along any field there.", "check_against_measurements": {"summary": "The barriers were compared with published measurements on 249 pairs, whatever face was measured and with a pair's two barriers related by its measured gap, and were 0.45 eV off for electrons and 0.53 for holes (root mean square), with the largest misses on wide gaps. Their differences between two substrates under one metal beat predicting none, though for electrons only narrowly without the gaps of over 5 eV, but those between two metals on one substrate didn't: they were 0.44 eV off against 0.38, though 70% of those measured at 0.2 eV or more had the right sign. The works were compared with those of 62 pairs, mostly from liquid drops on ceramics or glass and then raised by 28% (the median by which the solid metals' calculated surface energies exceed their liquids' measured surface tensions), and were 0.76 J/m² too high on average, most of all on nitrides, SiC and diamond, and their differences were worse than predicting none (1.04 against 0.54 J/m²). The dipole is unchecked. Where two metals' barriers were calculated to differ by 0.65 eV or more, the measured difference was typically a third of that, so a ranking of metals is the calculation's, and may not hold in real contacts. The 25 electron barriers that were calculated at 0.6 eV or less, with 1.5 eV or more for holes, were 0.5 eV too low on average. About a fifth of the library was added after this comparison: most of its magnets, ordered alloys and semimetals, every crystal of over 24 atoms, and those with Pr, Nd or a noble gas. Eleven electron barriers with those metals, seven of them Cr's, were then 0.77 eV off, or 0.43 without Cr on BN, which was 2.2 eV too low. Three more were stopped unfinished.", "properties": {"electron barrier": {"bar": "missed, with an error in a change of substrate of 0.63 eV, against a bar of 0.40 and 1.31 for predicting no change", "least_change_taken_as_resolved": "0.65 eV"}, "hole barrier": {"bar": "missed, with an error in a change of substrate of 0.80 eV, against a bar of 0.40 and 1.71 for predicting no change", "least_change_taken_as_resolved": "0.8 eV"}}, "failed": {"a barrier's change between two metals on one substrate": "an error of 0.44 eV, against a bar of 0.40 and 0.38 for predicting no change", "work of separation": "an error in a change of 1.04 J/m², against a bar of 0.45 and 0.54 for predicting no change"}}, "warnings": ["The 4f electrons of Gd are held in the core, as for a trivalent atom.", "Nothing tests whether the two crystals would react, or whether this interface could be grown. Other faces, endings or oxygen contents can give very different values."], "caution": "Some of these results are doubtful; see the notes after them.", "substrate": {"formula": "GdAlO3", "space_group": "Pnma", "lattice_lengths_A": [5.278, 7.403, 5.214], "face": "(110)", "cells_in_the_ending": 1, "outer_planes_before_relaxing": "GdO₂, O at 0.4 Å, Al₂ at 1.1 Å, GdO₂ at 2.0 Å", "hse06_gap_eV": 6.84, "spin_orbit_coupling_included": true, "bare_ionisation_energy_eV": 7.55, "bare_electron_affinity_eV": 0.71}, "film": {"formula": "Pt", "space_group": "Fm-3m", "lattice_lengths_A": [3.935, 3.935, 3.935], "face": "(111)", "cells_in_the_ending": 1, "outer_planes_before_relaxing": "Pt, Pt at 2.3 Å", "bare_work_function_eV": 5.71}, "fit": "13 cells of Pt(111) on 2 of GdAlO₃(110), with [13-4] along [001], in 94.8 Å² and 258 atoms; the film is strained by +4.6% and +3.9% in the plane and −4.8% along its normal", "values": {"electron_barrier_eV": 3.8, "hole_barrier_eV": 3.04, "work_of_separation_J_per_m2": 1.44, "shortest_distance_across_A": 2.03, "interface_dipole_eV": 1.2}, "standard_errors": {}, "definitions": {"electron_barrier_eV": "The substrate's conduction edge less the Fermi level.", "hole_barrier_eV": "The Fermi level less the substrate's valence edge.", "work_of_separation_J_per_m2": "The energy to part the interface into two relaxed slabs, with the film still strained.", "shortest_distance_across_A": "The shortest distance between an atom of the substrate and one of the film.", "interface_dipole_eV": "How far joining raises the film's levels against the substrate's, from where a common vacuum level puts them."}, "search": ["the learned potential PET-MAD, with D3's dispersion, relaxed 64 placings of 2 pairs of endings, and has a work of separation of 1.39 J/m² for this one", "GdAlO₃ ends, before relaxing and in one cell of its face, in GdO₂, O at 0.4 Å, Al₂ at 1.1 Å, GdO₂ at 2.0 Å", "the potential has no spin, and was given Y in place of Gd"], "other_endings": ["in the same DFT with GdAlO₃ ending in GdO₂, O at 0.5 Å, Al₂ at 1.2 Å, GdO₂ at 2.1 Å, which ranks 0.18 J/m² behind: electron barrier 3.75 eV, hole barrier 3.09 eV, dipole +1.38 eV and work of separation 1.30 J/m²"], "bonding": "shortest distance across 2.03 Å (Pt–O, the film's atom first); contacts within 1.17 times their covalent radii and 0.7 Å of both atoms' shortest: Pt–O 7.4 per nm² at 2.03–2.21 Å, Pt–Al 2.1 per nm² at 2.58–2.74 Å, Pt–Gd 4.2 per nm² at 2.97–3.60 Å", "structure": {"cell_A": [[-10.429, 0.0, 0.0], [-5.214, -9.092, 0.0], [0.0, 0.0, 44.8]], "symbols": "O O Gd O Al Al O Gd O O O O Gd O Al Al O Gd O O O O Gd O Al Al O Gd O O O O Gd O Al Al O Gd O O O O Gd O Al Al O Gd O O O O Gd O Al Al O Gd O O O O Gd O Al Al O Gd O O O O Gd O Al Al O Gd O O O O Gd O Al Al O Gd O O O O Gd O Al Al O Gd O O O O Gd O Al Al O Gd O O O O Gd O Al Al O Gd O O O O Gd O Al Al O Gd O O O O Gd O Al Al O Gd O O O O Gd O Al Al O Gd O O O O Gd O Al Al O Gd O O O O Gd O Al Al O Gd O O O O Gd O Al Al O Gd O O Pt Pt Pt Pt Pt Pt Pt Pt Pt Pt Pt Pt Pt Pt Pt Pt Pt Pt Pt Pt Pt Pt Pt Pt Pt Pt Pt Pt Pt Pt Pt Pt Pt Pt Pt Pt Pt Pt Pt Pt Pt Pt Pt Pt Pt Pt Pt Pt Pt Pt Pt Pt Pt Pt Pt Pt Pt Pt Pt Pt Pt Pt Pt Pt Pt Pt Pt Pt Pt Pt Pt Pt Pt Pt Pt Pt Pt Pt", "substrate_atoms": 180, "positions_from_the_learned_potential_A": [[-8.27, -2.66, 6.52], [-6.08, -0.89, 6.74], [-5.16, -2.86, 6.73], [-6.2, -4.9, 6.75], [-10.38, -5.79, 7.83], [-7.61, -1.44, 7.61], [-9.06, -6.9, 8.08], [-10.44, -8.82, 8.42], [-9.81, -4.28, 8.6], [-6.66, -2.56, 8.7], [-9.31, -1.66, 8.69], [-7.45, -9.02, 8.72], [-7.63, -4.53, 8.62], [-6.35, -6.54, 8.94], [-7.9, -7.43, 9.62], [-10.37, -2.88, 9.76], [-9.38, -8.32, 10.42], [-7.89, -1.22, 10.61], [-8.29, -5.84, 10.58], [-6.26, -4.09, 10.75], [-8.91, -3.22, 10.85], [-5.66, -1.46, 10.89], [-5.29, -6.11, 11.02], [-6.76, -8.05, 11.12], [-10.45, -8.99, 11.84], [-7.82, -4.42, 11.79], [-8.94, -0.8, 12.58], [-10.38, -2.81, 12.74], [-10.03, -7.44, 12.85], [-6.7, -5.57, 12.89], [-9.31, -4.86, 12.93], [-7.42, -2.99, 12.98], [-7.77, -7.61, 13.09], [-6.33, -0.53, 13.24], [-7.82, -1.43, 13.99], [-10.43, -5.98, 13.99], [-9.31, -2.33, 14.73], [-7.87, -4.35, 14.89], [-8.22, -8.97, 15.0], [-6.33, -7.1, 15.04], [-8.94, -6.39, 15.08], [-5.61, -4.52, 15.13], [-5.26, -0.05, 15.24], [-6.7, -2.06, 15.39], [-10.43, -2.96, 16.14], [-7.82, -7.51, 16.14], [-8.94, -3.86, 16.88], [-10.38, -5.88, 17.04], [-10.03, -1.41, 17.14], [-6.7, -8.63, 17.19], [-9.31, -7.92, 17.23], [-7.42, -6.05, 17.28], [-7.77, -1.58, 17.39], [-6.33, -3.6, 17.54], [-7.82, -4.5, 18.29], [-10.43, -9.04, 18.29], [-9.31, -5.4, 19.03], [-7.87, -7.41, 19.18], [-8.22, -2.94, 19.29], [-6.33, -1.07, 19.34], [-8.94, -0.36, 19.38], [-5.61, -7.58, 19.43], [-5.26, -3.11, 19.53], [-6.7, -5.13, 19.69], [-10.4, -6.02, 20.44], [-7.83, -1.49, 20.44], [-8.89, -6.97, 21.15], [-10.37, -8.89, 21.3], [-9.95, -4.43, 21.35], [-6.76, -2.66, 21.5], [-9.37, -1.82, 21.53], [-7.4, -0.03, 21.58], [-7.74, -4.71, 21.66], [-6.27, -6.68, 21.87], [-7.78, -7.6, 22.66], [-10.44, -3.06, 22.55], [-9.31, -8.51, 23.38], [-7.94, -1.3, 23.44], [-8.28, -6.04, 23.51], [-6.32, -4.33, 23.67], [-8.89, -3.37, 23.61], [-5.8, -1.69, 23.81], [-5.21, -6.32, 23.95], [-6.63, -8.23, 24.03], [-5.22, -0.14, 24.67], [-8.01, -4.64, 24.58], [-8.99, -0.97, 25.39], [-10.3, -2.96, 25.56], [-9.6, -5.08, 25.47], [-7.4, -3.66, 25.94], [-3.06, -2.66, 6.52], [-0.86, -0.89, 6.74], [-10.37, -2.86, 6.73], [-11.41, -4.9, 6.75], [-5.17, -5.79, 7.83], [-2.4, -1.44, 7.61], [-14.28, -6.9, 8.08], [-5.22, -8.82, 8.42], [-4.59, -4.28, 8.6], [-11.87, -2.56, 8.7], [-4.1, -1.66, 8.69], [-12.66, -9.02, 8.72], [-12.84, -4.53, 8.62], [-11.56, -6.54, 8.94], [-13.11, -7.43, 9.62], [-5.15, -2.88, 9.76], [-14.59, -8.32, 10.42], [-2.68, -1.22, 10.61], [-13.5, -5.84, 10.58], [-11.48, -4.09, 10.75], [-3.69, -3.22, 10.85], [-10.87, -1.46, 10.89], [-10.5, -6.11, 11.02], [-11.98, -8.05, 11.12], [-5.24, -8.99, 11.84], [-2.61, -4.42, 11.79], [-3.73, -0.8, 12.58], [-5.16, -2.81, 12.74], [-4.82, -7.44, 12.85], [-11.92, -5.57, 12.89], [-4.1, -4.86, 12.93], [-2.21, -2.99, 12.98], [-12.99, -7.61, 13.09], [-1.12, -0.53, 13.24], [-2.61, -1.43, 13.99], [-5.21, -5.98, 13.99], [-4.1, -2.33, 14.73], [-2.66, -4.35, 14.89], [-13.43, -8.97, 15.0], [-11.55, -7.1, 15.04], [-3.73, -6.39, 15.08], [-10.83, -4.52, 15.13], [-0.05, -0.05, 15.24], [-1.49, -2.06, 15.39], [-5.21, -2.96, 16.14], [-13.04, -7.51, 16.14], [-3.73, -3.86, 16.88], [-5.16, -5.88, 17.04], [-4.82, -1.41, 17.14], [-11.92, -8.63, 17.19], [-14.53, -7.92, 17.23], [-12.64, -6.05, 17.28], [-2.56, -1.58, 17.39], [-11.55, -3.6, 17.54], [-2.61, -4.5, 18.29], [-5.21, -9.04, 18.29], [-4.1, -5.4, 19.03], [-13.09, -7.41, 19.18], [-3.0, -2.94, 19.29], [-1.12, -1.07, 19.34], [-3.73, -0.36, 19.38], [-10.83, -7.58, 19.43], [-10.48, -3.11, 19.53], [-11.92, -5.13, 19.69], [-5.2, -6.02, 20.44], [-2.62, -1.49, 20.45], [-14.1, -6.94, 21.14], [-5.17, -8.89, 21.3], [-4.8, -4.44, 21.37], [-11.95, -2.65, 21.48], [-4.19, -1.82, 21.51], [-2.18, -0.06, 21.63], [-12.98, -4.68, 21.62], [-11.47, -6.69, 21.84], [-12.99, -7.57, 22.61], [-5.24, -3.03, 22.54], [-14.55, -8.42, 23.34], [-2.64, -1.37, 23.54], [-13.39, -6.01, 23.51], [-11.5, -4.31, 23.52], [-3.68, -3.38, 23.5], [-10.88, -1.61, 23.79], [-10.53, -6.37, 23.93], [-11.84, -8.28, 23.97], [-10.43, -0.04, 24.72], [-2.68, -4.51, 24.51], [-3.9, -1.23, 25.4], [-5.25, -3.09, 25.53], [-4.17, -4.98, 25.44], [-2.02, -3.32, 25.62], [-6.24, -8.29, 38.28], [-6.64, -6.66, 36.11], [-0.62, -0.84, 33.98], [-6.22, -8.28, 31.8], [-6.55, -6.71, 29.6], [-7.89, -7.82, 27.39], [-5.43, -5.49, 38.28], [-5.84, -3.87, 36.11], [-5.03, -7.13, 33.98], [-5.45, -5.49, 31.81], [-5.82, -3.79, 29.45], [-6.92, -5.36, 27.4], [-4.63, -2.7, 38.28], [-5.03, -1.07, 36.11], [-4.23, -4.34, 33.98], [-4.66, -2.72, 31.85], [-4.94, -0.93, 29.8], [-6.22, -1.52, 27.66], [-13.86, -7.59, 38.28], [-3.83, -5.96, 36.11], [-8.24, -0.14, 33.98], [-13.87, -7.65, 31.84], [-3.8, -6.02, 29.76], [-5.22, -7.46, 26.95], [-13.05, -4.79, 38.28], [-3.03, -3.17, 36.11], [-12.65, -6.43, 33.98], [-13.04, -4.8, 31.85], [-3.16, -3.14, 29.73], [-4.27, -5.03, 27.5], [-1.82, -2.0, 38.28], [-2.23, -0.37, 36.11], [-11.85, -3.64, 33.98], [-1.8, -2.02, 31.81], [-2.23, -0.41, 29.69], [-3.51, -1.24, 27.47], [-11.05, -6.89, 38.28], [-11.45, -5.26, 36.11], [-10.65, -8.53, 33.98], [-11.08, -6.89, 31.77], [-11.47, -5.21, 29.61], [-12.46, -6.46, 27.39], [-10.25, -4.09, 38.28], [-10.65, -2.47, 36.11], [-9.85, -5.74, 33.98], [-10.25, -4.1, 31.79], [-10.51, -2.54, 29.41], [-12.29, -3.67, 27.6], [-9.44, -1.3, 38.28], [-15.06, -8.76, 36.11], [-9.04, -2.94, 33.98], [-9.5, -1.33, 31.84], [-15.09, -8.78, 29.61], [-0.83, -0.81, 27.41], [-8.24, -6.19, 38.28], [-8.64, -4.57, 36.11], [-7.84, -7.83, 33.98], [-8.23, -6.22, 31.85], [-8.55, -4.69, 29.74], [-9.71, -5.69, 27.46], [-7.44, -3.39, 38.28], [-7.84, -1.77, 36.11], [-7.04, -5.04, 33.98], [-7.41, -3.42, 31.83], [-7.86, -1.69, 29.82], [-8.41, -3.04, 27.69], [-6.64, -0.6, 38.28], [-12.25, -8.06, 36.11], [-6.24, -2.24, 33.98], [-6.63, -0.54, 31.85], [-12.32, -8.13, 29.51], [-8.44, -0.12, 27.28], [-9.04, -8.99, 38.28], [-9.45, -7.36, 36.11], [-3.43, -1.54, 33.98], [-9.0, -8.93, 31.86], [-9.5, -7.3, 29.61], [-10.55, -8.23, 27.04]], "relaxed_positions_A": [[-8.27, -2.66, 6.52], [-6.08, -0.89, 6.74], [-5.16, -2.86, 6.73], [-6.2, -4.9, 6.75], [-10.38, -5.79, 7.83], [-7.61, -1.44, 7.61], [-9.06, -6.9, 8.08], [-10.44, -8.82, 8.42], [-9.81, -4.28, 8.6], [-6.66, -2.56, 8.7], [-9.31, -1.66, 8.69], [-7.45, -9.02, 8.72], [-7.63, -4.53, 8.62], [-6.35, -6.54, 8.94], [-7.9, -7.43, 9.62], [-10.37, -2.88, 9.76], [-9.38, -8.32, 10.42], [-7.89, -1.22, 10.61], [-8.29, -5.84, 10.58], [-6.26, -4.09, 10.75], [-8.91, -3.22, 10.85], [-5.66, -1.46, 10.89], [-5.29, -6.11, 11.02], [-6.76, -8.05, 11.12], [-10.45, -8.99, 11.84], [-7.82, -4.42, 11.79], [-8.94, -0.8, 12.58], [-10.38, -2.81, 12.74], [-10.03, -7.44, 12.85], [-6.7, -5.57, 12.89], [-9.31, -4.86, 12.93], [-7.42, -2.99, 12.98], [-7.77, -7.61, 13.09], [-6.33, -0.53, 13.24], [-7.82, -1.43, 13.99], [-10.43, -5.98, 13.99], [-9.31, -2.33, 14.73], [-7.87, -4.35, 14.89], [-8.22, -8.97, 15.0], [-6.33, -7.1, 15.04], [-8.94, -6.39, 15.08], [-5.61, -4.52, 15.13], [-5.26, -0.05, 15.24], [-6.7, -2.06, 15.39], [-10.43, -2.96, 16.14], [-7.82, -7.51, 16.14], [-8.94, -3.86, 16.88], [-10.38, -5.88, 17.04], [-10.03, -1.41, 17.14], [-6.7, -8.63, 17.19], [-9.31, -7.92, 17.23], [-7.42, -6.05, 17.28], [-7.77, -1.58, 17.39], [-6.33, -3.6, 17.54], [-7.82, -4.5, 18.29], [-10.43, -9.04, 18.29], [-9.31, -5.4, 19.03], [-7.87, -7.41, 19.18], [-8.22, -2.94, 19.29], [-6.33, -1.07, 19.34], [-8.94, -0.36, 19.38], [-5.61, -7.58, 19.43], [-5.26, -3.11, 19.53], [-6.7, -5.13, 19.69], [-10.41, -6.02, 20.45], [-7.83, -1.48, 20.44], [-8.92, -6.95, 21.19], [-10.37, -8.9, 21.32], [-10.0, -4.45, 21.4], [-6.74, -2.62, 21.53], [-9.35, -1.86, 21.54], [-7.44, -0.01, 21.56], [-7.76, -4.69, 21.66], [-6.31, -6.68, 21.84], [-7.79, -7.59, 22.65], [-10.43, -3.05, 22.58], [-9.3, -8.49, 23.41], [-7.9, -1.3, 23.47], [-8.23, -6.04, 23.56], [-6.32, -4.28, 23.68], [-8.89, -3.37, 23.65], [-5.72, -1.69, 23.85], [-5.21, -6.3, 23.88], [-6.61, -8.24, 23.98], [-5.22, -0.11, 24.7], [-7.95, -4.59, 24.6], [-9.08, -1.01, 25.43], [-10.39, -2.98, 25.62], [-9.49, -5.03, 25.53], [-7.26, -3.72, 26.01], [-3.06, -2.66, 6.52], [-0.86, -0.89, 6.74], [-10.37, -2.86, 6.73], [-11.41, -4.9, 6.75], [-5.17, -5.79, 7.83], [-2.4, -1.44, 7.61], [-14.28, -6.9, 8.08], [-5.22, -8.82, 8.42], [-4.59, -4.28, 8.6], [-11.87, -2.56, 8.7], [-4.1, -1.66, 8.69], [-12.66, -9.02, 8.72], [-12.84, -4.53, 8.62], [-11.56, -6.54, 8.94], [-13.11, -7.43, 9.62], [-5.15, -2.88, 9.76], [-14.59, -8.32, 10.42], [-2.68, -1.22, 10.61], [-13.5, -5.84, 10.58], [-11.48, -4.09, 10.75], [-3.69, -3.22, 10.85], [-10.87, -1.46, 10.89], [-10.5, -6.11, 11.02], [-11.98, -8.05, 11.12], [-5.24, -8.99, 11.84], [-2.61, -4.42, 11.79], [-3.73, -0.8, 12.58], [-5.16, -2.81, 12.74], [-4.82, -7.44, 12.85], [-11.92, -5.57, 12.89], [-4.1, -4.86, 12.93], [-2.21, -2.99, 12.98], [-12.99, -7.61, 13.09], [-1.12, -0.53, 13.24], [-2.61, -1.43, 13.99], [-5.21, -5.98, 13.99], [-4.1, -2.33, 14.73], [-2.66, -4.35, 14.89], [-13.43, -8.97, 15.0], [-11.55, -7.1, 15.04], [-3.73, -6.39, 15.08], [-10.83, -4.52, 15.13], [-0.05, -0.05, 15.24], [-1.49, -2.06, 15.39], [-5.21, -2.96, 16.14], [-13.04, -7.51, 16.14], [-3.73, -3.86, 16.88], [-5.16, -5.88, 17.04], [-4.82, -1.41, 17.14], [-11.92, -8.63, 17.19], [-14.53, -7.92, 17.23], [-12.64, -6.05, 17.28], [-2.56, -1.58, 17.39], [-11.55, -3.6, 17.54], [-2.61, -4.5, 18.29], [-5.21, -9.04, 18.29], [-4.1, -5.4, 19.03], [-13.09, -7.41, 19.18], [-3.0, -2.94, 19.29], [-1.12, -1.07, 19.34], [-3.73, -0.36, 19.38], [-10.83, -7.58, 19.43], [-10.48, -3.11, 19.53], [-11.92, -5.13, 19.69], [-5.21, -6.03, 20.44], [-2.62, -1.49, 20.46], [-14.14, -6.92, 21.19], [-5.19, -8.92, 21.32], [-4.84, -4.47, 21.41], [-11.93, -2.62, 21.52], [-4.15, -1.87, 21.54], [-2.23, -0.04, 21.6], [-12.99, -4.67, 21.64], [-11.49, -6.68, 21.85], [-12.98, -7.57, 22.61], [-5.24, -3.05, 22.58], [-14.51, -8.42, 23.36], [-2.67, -1.38, 23.56], [-13.34, -6.03, 23.54], [-11.48, -4.27, 23.64], [-3.7, -3.43, 23.53], [-10.88, -1.6, 23.78], [-10.52, -6.36, 23.99], [-11.84, -8.31, 23.95], [-10.41, -0.02, 24.67], [-2.67, -4.53, 24.56], [-3.89, -1.11, 25.47], [-5.1, -3.06, 25.66], [-4.17, -5.04, 25.45], [-2.2, -3.16, 25.61], [-6.37, -8.1, 38.32], [-6.77, -6.47, 36.15], [-0.76, -0.65, 34.01], [-6.33, -8.13, 31.87], [-6.63, -6.56, 29.71], [-7.89, -7.74, 27.52], [-5.57, -5.3, 38.32], [-5.97, -3.67, 36.15], [-5.17, -6.94, 34.01], [-5.63, -5.28, 31.89], [-5.92, -3.62, 29.59], [-6.77, -5.29, 27.49], [-4.77, -2.5, 38.32], [-5.17, -0.88, 36.15], [-4.37, -4.14, 34.01], [-4.82, -2.51, 31.9], [-5.17, -0.73, 29.8], [-6.39, -1.14, 27.52], [-13.99, -7.4, 38.32], [-3.97, -5.77, 36.15], [-8.38, 0.05, 34.01], [-13.98, -7.46, 31.87], [-3.97, -5.73, 29.89], [-5.34, -7.55, 26.91], [-13.19, -4.6, 38.32], [-3.16, -2.97, 36.15], [-12.79, -6.24, 34.01], [-13.15, -4.55, 31.91], [-3.28, -2.88, 29.8], [-4.09, -5.37, 27.45], [-1.96, -1.8, 38.32], [-2.36, -0.18, 36.15], [-11.99, -3.44, 34.01], [-1.86, -1.83, 31.85], [-2.41, -0.21, 29.81], [-3.69, -1.12, 27.56], [-11.18, -6.7, 38.32], [-11.59, -5.07, 36.15], [-10.78, -8.34, 34.01], [-11.23, -6.7, 31.84], [-11.66, -5.03, 29.66], [-12.07, -6.06, 27.22], [-10.38, -3.9, 38.32], [-10.78, -2.27, 36.15], [-9.98, -5.54, 34.01], [-10.36, -3.93, 31.84], [-10.48, -2.51, 29.47], [-12.53, -3.45, 27.62], [-9.58, -1.1, 38.32], [-15.2, -8.57, 36.15], [-9.18, -2.75, 34.01], [-9.6, -1.15, 31.86], [-15.18, -8.57, 29.67], [-1.01, -0.85, 27.61], [-8.38, -6.0, 38.32], [-8.78, -4.37, 36.15], [-7.98, -7.64, 34.01], [-8.37, -6.09, 31.92], [-8.6, -4.59, 29.82], [-9.51, -5.56, 27.51], [-7.57, -3.2, 38.32], [-7.98, -1.58, 36.15], [-7.17, -4.84, 34.01], [-7.56, -3.18, 31.85], [-7.92, -1.44, 29.79], [-8.32, -3.03, 27.72], [-6.77, -0.4, 38.32], [-12.39, -7.87, 36.15], [-6.37, -2.05, 34.01], [-6.78, -0.34, 31.9], [-12.47, -7.78, 29.5], [-8.86, -0.36, 27.39], [-9.18, -8.8, 38.32], [-9.58, -7.17, 36.15], [-3.56, -1.35, 34.01], [-9.17, -8.78, 31.91], [-9.66, -7.14, 29.68], [-10.47, -8.01, 26.99]], "largest_force_eV_per_A": 0.019}, "notes_on_the_results": {"known_limit": "An outer plane is only partly filled on GdAlO₃(110) (which keeps GdO₂ of a plane of Gd₂O₅). Such a face's bare levels may be far from a real surface's, and so may the line-up where the crystals hardly bond. Against measurements of liquid metals on crystals with a gap, this method's works of separation did worse than predicting no change. They are those of ideal, clean faces, and can be many times the measured ones, above all on diamond, SiC and nitrides. Where our DFT code holds a lanthanide's 4f shell in the core, it uses pslibrary's PAW files with an added f projector. That projector was set by agreement with VASP, so a repeat in VASP isn't wholly independent. Where a line on other endings gives only their values, their warnings weren't printed. Such an ending may have a field, charge in its bands, next to no gap or rearranged atoms, as about half of those in a test of junctions did.", "warnings": ["The interface has rearranged, moving an atom of Pt in Pt by 1.3 Å. The work includes that, and another search could end elsewhere."]}, "run_times": ["structure search with the learned potential PET-MAD and D3 (258 atoms): 857 s on 16 vCPUs (AMD EPYC).", "r²SCAN+rVV10 potentials and edges of a bulk crystal in our DFT code (20 atoms): 5 s on 16 vCPUs (AMD EPYC).", "HSE06 band edges of a bulk crystal in our DFT code (20 atoms): 28 s on 16 vCPUs (AMD EPYC).", "r²SCAN+rVV10 relaxation of a slab in our DFT code, 8 runs (180 to 258 atoms): 525 to 7,907 s each on 16 vCPUs (AMD EPYC, Intel Xeon).", "r²SCAN+rVV10 single point of a slab in our DFT code, 2 runs (258 atoms): 985 to 1,304 s each on 60 vCPUs (AMD EPYC).", "r²SCAN+rVV10 single point of a slab in our DFT code, 2 runs (180 atoms): 757 to 1,413 s each on 16 vCPUs (AMD EPYC, Intel Xeon).", "r²SCAN+rVV10 relaxation of a slab in our DFT code (78 atoms): 49 s on 16 vCPUs (AMD EPYC).", "r²SCAN+rVV10 single point of a slab in our DFT code (78 atoms): 58 s on 16 vCPUs (AMD EPYC)."]}